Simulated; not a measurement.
{"formula": "BaSr19", "space_group": "P4/mmm", "property": "Bader charges", "method": {"name": "r²SCAN, with Bader's analysis of the density", "program": "our DFT code", "known_error": "In our tests on over 100 crystals, our DFT code's and VASP's mean charges of an element differed by 0.01 e in the median, and by about 0.3 e at most, in perchlorates, where our DFT code's match a calculation with all the electrons."}, "notes": ["Sites are numbered by element in the order of the structure's list, and are given only where an element's atoms differ by 0.05 e or more.", "A Bader charge is not an oxidation state: in a salt it's usually smaller, and in an alloy it also counts how the atoms share the space.", "Our own script averages the atoms' charges, and gives any maximum of the density on a bond between two like atoms of a non-metal or metalloid to those atoms.", "Electrons between the atoms, as in an electride, count as an atom's unless the density has a maximum there."], "caution": "The crystal's structure or ground state is in some doubt; see the notes after the results.", "structure": {"cell": {"a": 6.125, "c": 30.788}, "sites": [["Ba", "1a", 0, 0, 0], ["Sr", "1c", 0.5, 0.5, 0], ["Sr", "2e", 0, 0.5, 0.5], ["Sr", "2g", 0, 0, 0.2026], ["Sr", "2g", 0, 0, 0.401], ["Sr", "2h", 0.5, 0.5, 0.2028], ["Sr", "2h", 0.5, 0.5, 0.401], ["Sr", "4i", 0, 0.5, 0.1032], ["Sr", "4i", 0, 0.5, 0.3019]], "relaxed_in": "r²SCAN", "starting_structure": "a guess, made by putting other elements into another crystal's structure, and relaxing or resizing it with learned potentials"}, "values": {"mean_charges_e": {"Ba": 0.47, "Sr": -0.02}, "charges_of_unlike_sites_e": {"Sr1": -0.06, "Sr2": -0.01, "Sr3": 0.06, "Sr4": -0.01, "Sr5": -0.08, "Sr6": 0.0, "Sr7": -0.08, "Sr8": -0.01}, "mean_basin_volumes_Å3": {"Ba": 51.8, "Sr": 58.1}}, "ground_state": {"method": "r²SCAN", "program": "our DFT code", "energy_above_hull_meV_per_atom": 7, "magnetic_order": "ferromagnetic"}, "notes_on_the_results": {"notes": ["The remaining notes are on the crystal's structure and ground state.", "DFT often gives a metal weak moments that the real one lacks, so this one's may not be real."]}, "run_times": {"this_property": ["Our DFT code, r²SCAN single point with Bader charges (20 atoms, 256 k-points, spin-polarised): 24 min on 32 vCPUs (AMD EPYC)."]}}